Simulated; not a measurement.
{"formula": "Y4Cu5As8", "space_group": "Amm2", "property": "orbital make-up of the electronic states", "method": {"name": "r²SCAN, with Löwdin's projections of the states", "program": "our DFT code", "known_error": "In our tests on 61 crystals, our DFT code and VASP agreed within 0.05 eV on a centre and 1 point on a share nine times in ten, but another choice of orbitals often changes a share by 10 to 60% of itself, and typically moves a centre by 0.1 eV, or by 0.3 for an early metal's d and 0.7 for a metal's p."}, "notes": ["Our DFT code projects the states on free atoms' orbitals, made orthogonal by Löwdin's method, and our own script averages over energy, so counts and shares are approximate.", "A shell's centre is the mean energy of the middle 80% of its filled states, over all its element's atoms, and its marks are the means around their 10% and 90% points. Its count includes its share of the bonds, so a formally empty shell has one too.", "Energies are from the Fermi level, and states are counted down to −12 eV, or −17 for Y 4d, As 4s and As 4p. A shell may have gaps between its marks, so its centre is a mean and needn't be a level. Weight in a distant band can pull a mark far out, and the centre too.", "Densities of states are of both spins, and are converged to about 5%, except beside narrow peaks and in dips. Those at the Fermi level are averaged over about 0.1 eV, so beside a steep edge they take in its tail.", "The rest of the states lies in shells that aren't named, such as most elements' outer s, or in no orbital, as between the atoms. Most metals' empty p shells aren't projected on, so their neighbours' counts and shares take in part of that weight.", "The d shell of Y is wide enough to take in part of the neighbours' states, so its weight in the filled states and at the Fermi level can be too high."], "structure": {"cell": {"a": 5.61, "b": 5.607, "c": 19.783}, "sites": [["Y", "2a", 0, 0, -0.0003], ["Y", "2a", 0, 0, 0.2408], ["Y", "2b", 0.5, 0, 0.5], ["Y", "2b", 0.5, 0, 0.7404], ["Cu", "2a", 0, 0, 0.558], ["Cu", "8f", 0.2588, 0.2397, 0.8698], ["As", "2a", 0, 0, 0.4396], ["As", "2a", 0, 0, 0.7915], ["As", "2b", 0.5, 0, 0.2926], ["As", "2b", 0.5, 0, 0.9516], ["As", "8f", 0.2648, 0.2339, 0.1228]], "relaxed_in": "r²SCAN", "starting_structure": "a guess, made by putting other elements into another crystal's structure, and relaxing or resizing it with learned potentials"}, "values": {"filled_shells": {"Y 4d": {"electrons_per_atom": 2.1, "centre_eV": null, "lower_mark_eV": null, "upper_mark_eV": -0.9}, "Cu 3d": {"electrons_per_atom": 9.7, "centre_eV": -3.37, "lower_mark_eV": -4.7, "upper_mark_eV": -1.9}, "As 4s": {"electrons_per_atom": 1.6, "centre_eV": -11.39, "lower_mark_eV": -13.2, "upper_mark_eV": -5.8}, "As 4p": {"electrons_per_atom": 3.8, "centre_eV": -3.68, "lower_mark_eV": -6.5, "upper_mark_eV": -1.0}}, "states_at_the_fermi_level_per_eV_per_atom": 0.13, "mean_states_per_eV_per_atom_in_ranges_from_the_fermi_level": {"−1.5 to 0 eV": 0.42, "−0.3 to 0 eV": 0.16, "0 to 0.3 eV": 0.099, "0 to 1.5 eV": 0.2}, "shares_at_the_fermi_level_percent": {"As 4p": 60, "Y 4d": 16, "Cu 3d": 14, "As 4s": 5, "the rest": 4}, "states_at_the_fermi_level_per_eV_per_atom_of_its_element": {"Y 4d": 0.089, "Cu 3d": 0.063, "As 4s": 0.015, "As 4p": 0.17}}, "ground_state": {"method": "r²SCAN", "program": "our DFT code", "energy_above_hull_meV_per_atom": 42, "magnetic_order": "none"}, "notes_on_the_results": {"notes": ["Part of Y 4d lies far down, among the s bands, which pull its lower mark down to −10.0 eV, and can pull its centre too, which comes out at −3.48 eV, so neither is given as a value.", "Within 1.5 eV of the Fermi level the density of states, per eV and atom and averaged over about 0.1 eV, is highest (0.69) at −1.30 eV. Within 1.5 eV of the Fermi level it is lowest (0.089) at +0.20 eV."]}, "run_times": {"this_property": ["Our DFT code, r²SCAN single point with density of states (17 atoms, 7×7×7 k-mesh, 12×12×12 k-mesh for the density of states): 2.5 min on 16 vCPUs (AMD EPYC)."]}}